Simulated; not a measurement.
{"formula": "Zr6BBi2", "space_group": "P-62m", "property": "plasma frequency and Fermi velocity", "method": {"name": "r²SCAN", "program": "The DFT code and BoltzTraP2 26.3.1", "known_error": "In our tests on 28 metals, its plasma frequencies missed the measured ones by 13% in the median and were mostly too high, most of all in the magnets Fe and FeSn, at 1.7 and 2.6 times the measured."}, "notes": ["BoltzTraP2 interpolated the bands from 108 irreducible k-points. The sums over the Fermi surface are at 300 K, without spin–orbit coupling. The plasma frequency is Drude's, unscreened. All electrons are taken to have one mean free path λ, which isn't calculated. Correlations that make electrons heavier are left out."], "structure": {"cell": {"a": 7.646, "c": 3.809}, "sites": [["Zr", "3f", 0.3825, 0, 0], ["Zr", "3g", 0.7737, 0, 0.5], ["B", "1a", 0, 0, 0], ["Bi", "2d", "1/3", "2/3", 0.5]], "relaxed_in": "r²SCAN", "starting_structure": "a guess, made by putting other elements into another crystal's structure, and relaxing or resizing it with learned potentials"}, "values": {"plasma_frequency_eV": 1.88, "rms_fermi_velocity_1e5_m_per_s": 2.9, "resistivity_times_mean_free_path_1e-16_ohm_m2": 44.0, "lowest_plasma_frequency_eV": 1.15, "highest_plasma_frequency_eV": 2.82, "resistivity_times_mean_free_path_along_best_axis_1e-16_ohm_m2": 19.6, "resistivity_times_mean_free_path_along_worst_axis_1e-16_ohm_m2": 115}, "ground_state": {"method": "r²SCAN", "program": "dft", "energy_above_hull_meV_per_atom": 0, "magnetic_order": "none"}, "notes_on_the_results": {"notes": ["The plasma frequency is 1.15 eV in the ab plane and 2.82 along c, with a root mean square of 1.88. On their own k-mesh, these sums have 0.35 states per eV and atom at the Fermi level.", "The resistivity times λ is 115 × 10⁻¹⁶ Ω m² in the ab plane and 19.6 along c, with a harmonic mean of 44.0."]}, "run_times": {"this_property": ["r²SCAN single point with band energies, 2 runs (9 atoms, 250 k-points): 22 s (bands at 49 k-points) and 29 s (bands at 108 k-points) on 4 vCPUs (AMD EPYC).", "r²SCAN single point with band energies (9 atoms, 250 k-points, bands at 320 k-points): 18 s on 16 vCPUs (AMD EPYC).", "BoltzTraP2, band interpolation and Boltzmann transport, 2 runs (9 atoms, 6 bands): 3 s (49 irreducible k-points) and 3 s (108 irreducible k-points) on 4 vCPUs (AMD EPYC).", "Together these used 8.6 vCPU-minutes."]}}